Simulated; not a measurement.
{"title": "Te (adatom) + Si (top layer) → Te (top layer) + Si (adatom), on Si(001)-2×1, strained by +3.0% in its plane", "sort": "incorporation of an adatom", "process": "epitaxy on Si from the vapour, or its doping, pretreatment or contamination", "equation": "Te (adatom) + Si (top layer) → Te (top layer) + Si (adatom)", "surface": "Si(001)-2×1, strained by +3.0% in its plane: rows of dimers, eight to a cell. It is clean.", "series": [{"series": "incorporation of an adatom, as the dopant changes (crystal: Si; face: (001)-2×1; cover: none; strain: strained by +3.0% in its plane)", "what_changes": "the dopant", "here": "Te"}, {"series": "incorporation of an adatom, as the strain changes (dopant: Te; crystal: Si; face: (001)-2×1; cover: none)", "what_changes": "the strain", "here": "strained by +3.0% in its plane"}], "method": {"slab": "The slab has 7 atomic layers, and was built, before its strain, at the bulk's r²SCAN+rVV10 lattice constants. Its lowest two layers are held, as is the underside's ending of H. The top's reconstruction and cover were chosen, and weren't tested against others. For this record DFT relaxed all but the 64 held atoms of the slab's 145 (Si₁₁₂H₃₂Te), in a periodic cell of 15.84 by 15.84 Å at 90° (2.51 nm²) that is 22.5 Å high.", "dft": "Plane-wave PAW DFT in our DFT code, with a cutoff of 510 eV (around which the plane waves fade out), the single k-point (0.25, 0.25), Gaussian smearing of 0.02 eV and a dipole correction. Structures were converged on r²SCAN+rVV10's own forces, to 0.03 eV/Å unless a doubt says otherwise, by our optimiser, in which a learned potential only chooses the next point. Each energy is then a single point with a search for lower electronic states, magnetic ones included. The values in HSE06-D3(BJ), rev-vdW-DF2 and RPBE are such single points on r²SCAN+rVV10's structures, and not those methods' own minima or saddles. RPBE has no dispersion term, so can put a state that dispersion binds, as it does a large adsorbed molecule, far too high.", "search": "Where a state's sites or forms were searched, that was done with the potential PET-MAD (PET-MAD-S 1.6, learned from r²SCAN without spin), with D3(BJ) added. DFT relaxed the lowest few, and its lowest is given, passing over any that were seen to have split or swapped atoms. A lower form may exist."}, "known_errors": ["This sort of energy hasn't been checked against measurements.", "On our structures, mostly of non-metals, VASP's single points repeated 133 of r²SCAN+rVV10's barriers to 0.008 eV on average (1% of their mean size), and 159 reaction energies to 0.012 eV (1%). A finer k-mesh moved such values by under 0.01 eV on average (under 1%), and by 0.17 eV at most.", "Energies are electronic ones, extrapolated to no smearing, with no zero-point, thermal or entropy terms and no spin–orbit coupling. They hold for this slab and coverage, and the slab's size wasn't varied for this case."], "doubts": ["Some of these results are doubtful; see the notes after them."], "values": [{"quantity": "incorporation energy", "definition": "The change in energy as an adatom of Te and one Si atom of the top layer swap roles, which is negative where that is favoured. Each adatom is in the lowest place that was found near the site, other than those in which it enters the lattice, which can be lower. No path between the two was calculated.", "eV": {"r²SCAN+rVV10": 0.5, "HSE06-D3(BJ)": 0.53, "rev-vdW-DF2": 0.37, "RPBE": 0.57}, "agreement": "The slab's 3 methods with dispersion agree on the sign, and span 0.16 eV, or 32% of r²SCAN+rVV10's value. RPBE, without dispersion, has the same sign as r²SCAN+rVV10."}], "notes": ["HSE06-D3(BJ)'s values are less sure, since the program warned of the state “Te in the top layer, and the Si atom that it displaced as an adatom nearby” (dispersion reference change)."], "states": {"about": "All of these are r²SCAN+rVV10's, unless a key names another method. An atom's number is its place in the cell, and a bonded neighbour is any atom within about 1.3 times the sum of the covalent radii, which at a saddle can be a mere contact. Bader's charges are left out where their basins were doubtful, and on a slab with covalent bonds between like atoms, where their signs can mislead. Löwdin's are on another scale, and are too positive by the electrons that their orbitals miss, as their mean shows. A slab's gap and edges are those of the whole thin slab at its k-points, surface states and underside included, so they aren't the material's own. Those points omit Γ, so they can overstate even the slab's gap, and serve only to compare states. The dipole is the whole cell's, and is positive where its positive end is on top.", "each": [{"state": "Te as an adatom", "formula": "Si₁₁₂H₃₂Te", "forms_relaxed_by_dft": 3, "bonded_neighbours_Å": {"Te145": "Si12 2.51, Si11 2.55", "Si11": "Si12 2.34, Si27 2.38, Si23 2.38, Te145 2.55"}, "loewdin_charges_e": {"Te145": -0.01, "Si11": 0.09, "mean of all atoms": 0.04}, "gap_eV": {"r²SCAN+rVV10": 0.33, "HSE06-D3(BJ)": 0.68}, "band_edges_from_the_vacuum_eV": {"r²SCAN+rVV10": {"highest_filled": -5.18, "lowest_empty": -4.85}, "HSE06-D3(BJ)": {"highest_filled": -5.34, "lowest_empty": -4.66}}, "dipole_e_Å": -0.29, "positions_Å": "Si11 8.66 7.92 14.62; Si12 11.00 7.92 14.62; Si23 8.03 5.85 13.62; Si27 8.03 9.99 13.62; Te145 9.86 7.92 16.86"}, {"state": "Te in the top layer, and the Si atom that it displaced as an adatom nearby", "formula": "Si₁₁₂H₃₂Te", "forms_relaxed_by_dft": 8, "bonded_neighbours_Å": {"Si145": "Si9 2.37, Si13 2.39, Si25 2.40", "Te11": "Si27 2.65, Si23 2.65, Si12 2.74"}, "loewdin_charges_e": {"Si145": -0.01, "Te11": 0.2, "mean of all atoms": 0.04}, "gap_eV": {"r²SCAN+rVV10": 0.4, "HSE06-D3(BJ)": 0.65}, "band_edges_from_the_vacuum_eV": {"r²SCAN+rVV10": {"highest_filled": -5.05, "lowest_empty": -4.66}, "HSE06-D3(BJ)": {"highest_filled": -5.14, "lowest_empty": -4.48}}, "dipole_e_Å": -0.28, "positions_Å": "Si9 16.86 8.14 14.79; Te11 8.59 7.92 15.05; Si12 11.33 7.94 15.14; Si13 16.65 11.67 14.80; Si23 8.07 5.80 13.54; Si25 15.85 9.89 13.38; Si27 8.09 10.04 13.54; Si145 15.48 9.82 15.74"}]}, "notes_on_the_results": {"doubts": ["As DFT relaxed the state “Te in the top layer, and the Si atom that it displaced as an adatom nearby”, Te11–Si39 and Te11–Si43 parted."]}, "run_times": ["relaxations with the learned potential PET-MAD and D3(BJ), 2 runs (145 atoms): 338 to 457 s each on 8 vCPUs (AMD EPYC, Intel Xeon).", "r²SCAN+rVV10 relaxation in our DFT code, with the learned potential PET-MAD choosing the steps, 15 runs (145 atoms): 111 to 1,163 s each on 16 vCPUs (AMD EPYC, Intel Xeon).", "r²SCAN+rVV10 single point in our DFT code, with a search for lower electronic states, 15 runs (145 atoms): 193 to 1,378 s each on 16 vCPUs (AMD EPYC, AMD EPYC 9755, Intel Xeon).", "rev-vdW-DF2 single point in our DFT code, with a search for lower electronic states, 2 runs (145 atoms): 101 to 156 s each on 16 vCPUs (Intel Xeon, Intel Xeon Platinum 8375C).", "RPBE single point in our DFT code, with a search for lower electronic states, 2 runs (145 atoms): 129 to 190 s each on 16 vCPUs (Intel Xeon 6975P-C, Intel Xeon Platinum 8488C).", "HSE06-D3(BJ) single point in our DFT code, with a search for lower electronic states, 2 runs (145 atoms): 21 to 23 s each on one H100."]}